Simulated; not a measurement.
{"material": "Pna2₁ CdP₂(100) on F-43m GaP(110)", "family": "junctions of semiconductors and insulators", "design": {"substrate": "GaP", "film": "CdP2", "fit": 1}, "method": "One abrupt interface between two stoichiometric slabs in vacuum, at 0 K, with the film strained to the substrate. Indices are on the axes of each space group's standard setting. Each crystal was relaxed beforehand in r²SCAN+rVV10 in VASP. The learned potential PET-MAD ranked its faces and endings, and with D3 chose the arrangement, and but for magnetic metals and some other magnets set the film's thinning and inner displacements and each slab's far face, which DFT holds as they are. r²SCAN+rVV10 in our DFT code (PAW, 480 eV, dipole correction) relaxed up to 6 Å on each side of the interface, and the same atoms of each slab alone, for up to three pairs of endings. The values are those of the pair with the highest work of separation less the cost of its two cuts, which is the potential's less what the bare slabs gain in DFT. Band edges are those of the unstrained bulk crystals in HSE06, plus any spin–orbit shift from r²SCAN in VASP, lined up by the atoms' potentials in each slab's middle, and followed to the interface along any field there.", "check_against_measurements": {"summary": "The valence offsets were compared with published measurements on 103 pairs, whatever face was measured, and the conduction offsets on 40, many of them derived from measured gaps. They were 0.91 and 0.93 eV off (root mean square). Half of the valence offsets were within 0.38 eV, but 19 missed by over 1 eV, and the worst by 3.9 eV. Sorted afterwards, those with a face that is said to be made neutral by a partly filled plane, or with a warning of a field, did no better than predicting no change, and those with a gap of over 6 eV were about 1.2 eV off. The work and the dipole are unchecked. About a fifth of the library was added after this comparison: most of its magnets, ordered alloys and semimetals, every crystal of over 24 atoms, and those with Pr, Nd or a noble gas.", "properties": {"valence offset": {"bar": "missed, with a mean error in a change of 0.92 eV, against a bar of 0.35 and 1.76 for predicting no change", "least_change_taken_as_resolved": "0.95 eV"}, "conduction offset": {"bar": "missed, with a mean error in a change of 0.70 eV, against a bar of 0.35 and 1.42 for predicting no change", "least_change_taken_as_resolved": "0.95 eV"}}}, "known_limit": "Our DFT code often warns that a k-mesh, which is shifted off Γ, lacks the crystal's symmetry. For 107 bulk crystals with that warning, the HSE06 gaps were within 0.1 eV of VASP's. Its effect on the slabs is untested.", "warnings": ["Nothing tests how far the two crystals would react in time, or whether this interface could be grown. Other faces, endings or oxygen contents can give very different values."], "substrate": {"formula": "GaP", "space_group": "F-43m", "lattice_lengths_A": [5.434, 5.434, 5.434], "face": "(110)", "cells_in_the_ending": 1, "outer_planes_before_relaxing": "GaP, GaP at 1.9 Å", "on_the_relaxed_bare_face": "each element's outermost atom lies at a depth of 0.0 Å for P and 0.6 Å for Ga", "hse06_gap_eV": 2.21, "r2scan_rvv10_gap_without_spin_orbit_coupling_eV": 1.79, "spin_orbit_coupling_included": true, "bare_ionisation_energy_eV": 5.75, "bare_electron_affinity_eV": 3.54}, "film": {"formula": "CdP2", "space_group": "Pna2_1", "lattice_lengths_A": [9.919, 5.402, 5.17], "face": "(100)", "cells_in_the_ending": 1, "outer_planes_before_relaxing": "Cd, P at 0.3 Å, P₂ at 1.5 Å, P at 2.7 Å", "on_the_relaxed_bare_face": "each element's outermost atom lies at a depth of 0.0 Å for P and 0.3 Å for Cd", "note": "The lattice lengths are the unstrained crystal's, and the bare levels the strained film's.", "hse06_gap_eV": 2.12, "r2scan_rvv10_gap_without_spin_orbit_coupling_eV": 1.6, "spin_orbit_coupling_included": true, "bare_ionisation_energy_eV": 5.06, "bare_electron_affinity_eV": 2.95}, "fit": "3 cells of CdP₂(100) on 4 of GaP(110), with [010] along [001], in 83.5 Å² and 152 atoms; the film is strained by +0.6% and −0.9% in the plane and +0.1% along its normal", "values": {"valence_offset_eV": -0.13, "conduction_offset_eV": -0.23, "work_of_separation_J_per_m2": 1.04, "shortest_distance_across_A": 2.43, "interface_dipole_eV": -0.82, "alignment": "between types I and II, as the two valence edges are nearly level"}, "standard_errors": {}, "definitions": {"valence_offset_eV": "The film's valence edge less the substrate's.", "conduction_offset_eV": "The film's conduction edge less the substrate's.", "work_of_separation_J_per_m2": "The energy to part the interface into two relaxed slabs, with the film still strained.", "shortest_distance_across_A": "The shortest distance between an atom of the substrate and one of the film.", "interface_dipole_eV": "How far joining raises the film's levels against the substrate's, from where a common vacuum level puts them."}, "search": ["the learned potential PET-MAD, with D3's dispersion, relaxed 32 placings, and has a work of separation of 1.06 J/m² for this one", "GaP ends, before relaxing and in one cell of its face, in GaP, GaP at 1.9 Å", "CdP₂ ends, before relaxing and in one cell of its face, in Cd, P at 0.3 Å, P₂ at 1.5 Å, P at 2.7 Å"], "other_endings": [], "bonding": "shortest distance across 2.43 Å (P–Ga, the film's atom first); contacts within 1.17 times their covalent radii and 0.7 Å of both atoms' shortest: P–Ga 3.6 per nm² at 2.43–2.53 Å, Cd–P 3.6 per nm² at 2.47–2.57 Å", "structure": {"cell_A": [[0.0, 5.434, 0.0], [-15.371, 0.0, 0.0], [0.0, 0.0, 50.4]], "symbols": "Ga P Ga P Ga P Ga P Ga P Ga P Ga P Ga P Ga P Ga P Ga P Ga P Ga P Ga P Ga P Ga P Ga P Ga P Ga P Ga P Ga P Ga P Ga P Ga P Ga P Ga P Ga P Ga P Ga P Ga P Ga P Ga P Ga P Ga P Ga P Ga P Ga P Ga P Ga P Ga P Cd P P P P Cd Cd P P P P Cd Cd P P P P Cd Cd P P P P Cd Cd P P P P Cd Cd P P P P Cd Cd P P P P Cd Cd P P P P Cd Cd P P P P Cd Cd P P P P Cd Cd P P P P Cd Cd P P P P Cd", "substrate_atoms": 80, "positions_from_the_learned_potential_A": [[-9.61, 2.34, 7.23], [-11.53, 1.2, 6.63], [-11.53, 0.0, 8.68], [-9.61, 4.08, 8.77], [-9.61, 2.7, 10.69], [-11.53, 1.34, 10.66], [-11.53, 0.0, 12.59], [-9.61, 4.08, 12.59], [-9.61, 2.72, 14.51], [-11.53, 1.36, 14.51], [-11.53, 0.0, 16.44], [-9.61, 4.08, 16.44], [-9.61, 2.72, 18.36], [-11.53, 1.36, 18.36], [-11.51, 0.02, 20.29], [-9.6, 4.08, 20.3], [-9.63, 2.77, 22.27], [-11.55, 1.38, 22.22], [-11.78, 5.39, 24.07], [-9.73, 4.15, 24.17], [-5.77, 2.34, 7.23], [-7.69, 1.2, 6.63], [-7.69, 0.0, 8.68], [-5.77, 4.08, 8.77], [-5.76, 2.7, 10.69], [-7.69, 1.34, 10.66], [-7.69, 0.0, 12.59], [-5.76, 4.08, 12.59], [-5.76, 2.72, 14.51], [-7.69, 1.36, 14.51], [-7.69, 0.0, 16.44], [-5.76, 4.08, 16.44], [-5.76, 2.72, 18.36], [-7.69, 1.36, 18.36], [-7.69, 0.04, 20.34], [-5.78, 4.07, 20.29], [-5.73, 2.74, 22.24], [-7.69, 1.4, 22.32], [-7.72, 5.37, 24.21], [-5.67, 4.14, 24.12], [-1.93, 2.34, 7.23], [-3.85, 1.2, 6.63], [-3.84, 0.0, 8.68], [-1.92, 4.08, 8.77], [-1.92, 2.7, 10.69], [-3.84, 1.34, 10.66], [-3.84, 0.0, 12.59], [-1.92, 4.08, 12.59], [-1.92, 2.72, 14.51], [-3.84, 1.36, 14.51], [-3.84, 0.0, 16.44], [-1.92, 4.08, 16.44], [-1.92, 2.72, 18.36], [-3.84, 1.36, 18.36], [-3.87, 5.43, 20.29], [-1.94, 4.09, 20.22], [-1.94, 2.65, 22.05], [-3.83, 1.32, 22.26], [-3.63, 5.35, 24.19], [-1.81, 3.91, 23.97], [-13.46, 2.34, 7.23], [-0.01, 1.2, 6.63], [-0.0, 0.0, 8.68], [-13.45, 4.08, 8.77], [-13.45, 2.7, 10.69], [-0.0, 1.34, 10.66], [0.0, 0.0, 12.59], [-13.45, 4.08, 12.59], [-13.45, 2.72, 14.51], [0.0, 1.36, 14.51], [0.0, 0.0, 16.44], [-13.45, 4.08, 16.44], [-13.45, 2.72, 18.36], [0.0, 1.36, 18.36], [-15.36, 5.39, 20.2], [-13.43, 4.09, 20.25], [-13.42, 2.75, 22.16], [-15.34, 1.39, 22.05], [-15.3, 5.11, 23.54], [-13.53, 3.87, 24.22], [-8.37, 5.42, 43.47], [-10.08, 3.55, 43.77], [-8.97, 2.2, 42.48], [-6.29, 4.55, 42.3], [-7.36, 3.03, 41.21], [-5.6, 1.19, 40.87], [-8.16, 3.9, 38.98], [-9.92, 0.33, 38.64], [-8.94, 1.88, 37.52], [-6.38, 4.86, 37.39], [-7.37, 0.98, 36.27], [-5.6, 2.84, 35.93], [-8.16, 0.11, 34.02], [-9.93, 3.69, 33.68], [-8.94, 2.13, 32.56], [-6.38, 4.59, 32.43], [-7.37, 3.04, 31.3], [-5.61, 1.18, 30.97], [-8.16, 3.89, 29.12], [-9.89, 0.29, 28.81], [-8.83, 1.81, 27.72], [-6.36, 4.82, 27.6], [-7.32, 0.91, 26.41], [-5.6, 2.8, 26.18], [-13.49, 5.42, 43.47], [-15.2, 3.55, 43.77], [-14.09, 2.2, 42.48], [-11.41, 4.55, 42.3], [-12.49, 3.03, 41.21], [-10.73, 1.19, 40.87], [-13.29, 3.9, 38.98], [-15.05, 0.33, 38.64], [-14.07, 1.88, 37.52], [-11.5, 4.86, 37.39], [-12.49, 0.98, 36.27], [-10.73, 2.84, 35.93], [-13.29, 0.11, 34.02], [-15.05, 3.69, 33.68], [-14.06, 2.13, 32.56], [-11.5, 4.59, 32.43], [-12.49, 3.04, 31.3], [-10.73, 1.18, 30.97], [-13.38, 3.85, 28.99], [-15.11, 0.37, 28.58], [-14.08, 1.84, 27.35], [-11.5, 4.9, 27.57], [-12.22, 1.04, 26.3], [-10.5, 2.94, 26.21], [-3.24, 5.42, 43.47], [-4.95, 3.55, 43.77], [-3.85, 2.2, 42.48], [-1.17, 4.55, 42.3], [-2.24, 3.03, 41.21], [-0.48, 1.19, 40.87], [-3.04, 3.9, 38.98], [-4.8, 0.33, 38.64], [-3.82, 1.88, 37.52], [-1.25, 4.86, 37.39], [-2.24, 0.98, 36.27], [-0.48, 2.84, 35.93], [-3.04, 0.11, 34.02], [-4.8, 3.69, 33.68], [-3.82, 2.13, 32.56], [-1.26, 4.59, 32.43], [-2.24, 3.04, 31.3], [-0.48, 1.18, 30.97], [-3.01, 3.89, 29.08], [-4.79, 0.29, 28.8], [-3.8, 1.84, 27.67], [-1.33, 4.82, 27.41], [-2.46, 0.88, 26.24], [-0.61, 2.78, 25.92]], "relaxed_positions_A": [[-9.61, 2.34, 7.23], [-11.53, 1.2, 6.63], [-11.53, 0.0, 8.68], [-9.61, 4.08, 8.77], [-9.61, 2.7, 10.69], [-11.53, 1.34, 10.66], [-11.53, 0.0, 12.59], [-9.61, 4.08, 12.59], [-9.61, 2.72, 14.51], [-11.53, 1.36, 14.51], [-11.53, 0.0, 16.44], [-9.61, 4.08, 16.44], [-9.61, 2.72, 18.36], [-11.53, 1.36, 18.36], [-11.51, 0.02, 20.3], [-9.6, 4.07, 20.3], [-9.63, 2.77, 22.27], [-11.55, 1.38, 22.23], [-11.77, 5.39, 24.09], [-9.72, 4.15, 24.17], [-5.77, 2.34, 7.23], [-7.69, 1.2, 6.63], [-7.69, 0.0, 8.68], [-5.77, 4.08, 8.77], [-5.76, 2.7, 10.69], [-7.69, 1.34, 10.66], [-7.69, 0.0, 12.59], [-5.76, 4.08, 12.59], [-5.76, 2.72, 14.51], [-7.69, 1.36, 14.51], [-7.69, 0.0, 16.44], [-5.76, 4.08, 16.44], [-5.76, 2.72, 18.36], [-7.69, 1.36, 18.36], [-7.69, 0.04, 20.35], [-5.78, 4.06, 20.29], [-5.73, 2.74, 22.24], [-7.69, 1.4, 22.33], [-7.7, 5.37, 24.23], [-5.65, 4.14, 24.12], [-1.93, 2.34, 7.23], [-3.85, 1.2, 6.63], [-3.84, 0.0, 8.68], [-1.92, 4.08, 8.77], [-1.92, 2.7, 10.69], [-3.84, 1.34, 10.66], [-3.84, 0.0, 12.59], [-1.92, 4.08, 12.59], [-1.92, 2.72, 14.51], [-3.84, 1.36, 14.51], [-3.84, 0.0, 16.44], [-1.92, 4.08, 16.44], [-1.92, 2.72, 18.36], [-3.84, 1.36, 18.36], [-3.87, 5.43, 20.3], [-1.94, 4.09, 20.22], [-1.94, 2.65, 22.05], [-3.82, 1.32, 22.27], [-3.61, 5.35, 24.2], [-1.8, 3.91, 23.97], [-13.46, 2.34, 7.23], [-0.01, 1.2, 6.63], [-0.0, 0.0, 8.68], [-13.45, 4.08, 8.77], [-13.45, 2.7, 10.69], [-0.0, 1.34, 10.66], [0.0, 0.0, 12.59], [-13.45, 4.08, 12.59], [-13.45, 2.72, 14.51], [0.0, 1.36, 14.51], [0.0, 0.0, 16.44], [-13.45, 4.08, 16.44], [-13.45, 2.72, 18.36], [0.0, 1.36, 18.36], [-15.35, 5.39, 20.21], [-13.42, 4.09, 20.25], [-13.43, 2.75, 22.17], [-15.34, 1.39, 22.06], [-15.29, 5.12, 23.56], [-13.52, 3.86, 24.23], [-8.4, 5.43, 43.52], [-10.11, 3.56, 43.82], [-9.0, 2.21, 42.53], [-6.32, 4.56, 42.35], [-7.4, 3.03, 41.25], [-5.64, 1.19, 40.92], [-8.2, 3.9, 39.03], [-9.96, 0.33, 38.69], [-8.98, 1.89, 37.56], [-6.41, 4.86, 37.44], [-7.4, 0.98, 36.32], [-5.64, 2.84, 35.98], [-8.2, 0.12, 34.07], [-9.96, 3.7, 33.72], [-8.97, 2.14, 32.6], [-6.41, 4.6, 32.47], [-7.4, 3.04, 31.35], [-5.64, 1.18, 31.01], [-8.18, 3.91, 29.15], [-9.92, 0.3, 28.84], [-8.83, 1.81, 27.75], [-6.37, 4.81, 27.61], [-7.33, 0.92, 26.43], [-5.6, 2.79, 26.19], [-13.52, 5.43, 43.52], [-15.24, 3.56, 43.82], [-14.13, 2.21, 42.53], [-11.45, 4.56, 42.35], [-12.52, 3.03, 41.25], [-10.76, 1.19, 40.92], [-13.32, 3.9, 39.03], [-15.08, 0.33, 38.69], [-14.1, 1.89, 37.56], [-11.54, 4.86, 37.44], [-12.52, 0.98, 36.32], [-10.76, 2.84, 35.98], [-13.32, 0.12, 34.07], [-15.09, 3.7, 33.72], [-14.1, 2.14, 32.6], [-11.54, 4.6, 32.47], [-12.53, 3.04, 31.35], [-10.76, 1.18, 31.01], [-13.38, 3.85, 29.01], [-15.12, 0.36, 28.61], [-14.07, 1.84, 27.37], [-11.49, 4.9, 27.57], [-12.23, 1.04, 26.3], [-10.49, 2.93, 26.22], [-3.28, 5.43, 43.52], [-4.99, 3.56, 43.82], [-3.88, 2.21, 42.53], [-1.2, 4.56, 42.35], [-2.28, 3.03, 41.25], [-0.52, 1.19, 40.92], [-3.08, 3.9, 39.03], [-4.84, 0.33, 38.69], [-3.85, 1.89, 37.56], [-1.29, 4.86, 37.44], [-2.28, 0.98, 36.32], [-0.52, 2.84, 35.98], [-3.07, 0.12, 34.07], [-4.84, 3.7, 33.72], [-3.85, 2.14, 32.6], [-1.29, 4.6, 32.47], [-2.28, 3.04, 31.35], [-0.52, 1.18, 31.01], [-3.03, 3.9, 29.1], [-4.82, 0.3, 28.83], [-3.81, 1.84, 27.69], [-1.33, 4.79, 27.43], [-2.48, 0.85, 26.26], [-0.62, 2.75, 25.94]], "largest_force_eV_per_A": 0.035}, "run_times": ["structure search with the learned potential PET-MAD and D3 (152 atoms): 244 s on 16 vCPUs (AMD EPYC).", "r²SCAN+rVV10 potentials and edges of a bulk crystal in our DFT code, 2 runs (2 to 12 atoms): 3 to 7 s each on 16 vCPUs (AMD EPYC).", "HSE06 band edges of a bulk crystal in our DFT code, 2 runs (2 to 12 atoms): 8 to 13 s each on 16 vCPUs (AMD EPYC, Intel Xeon).", "r²SCAN+rVV10 relaxation of a slab in our DFT code, 3 runs (72 to 152 atoms): 39 to 235 s each on 16 vCPUs (AMD EPYC).", "r²SCAN+rVV10 single point of a slab in our DFT code, 3 runs (72 to 152 atoms): 34 to 172 s each on 16 vCPUs (AMD EPYC)."]}